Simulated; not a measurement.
{"material": "P6₃/mmc CrSb(10-10) on P-3m1 Ba₃MgNb₂O₉(11-20)", "family": "metals on semiconductors and insulators", "design": {"substrate": "Ba3MgNb2O9", "film": "CrSb", "fit": 1}, "method": "One abrupt interface between two stoichiometric slabs in vacuum, at 0 K, with the film strained to the substrate. Indices are on the axes of each space group's standard setting. Each crystal was relaxed beforehand in r²SCAN+rVV10 in VASP. The learned potential PET-MAD ranked its faces and endings, and with D3 chose the arrangement, and but for magnetic metals and some other magnets set the film's thinning and inner displacements and each slab's far face, which DFT holds as they are. r²SCAN+rVV10 in our DFT code (PAW, 480 eV, dipole correction) relaxed up to 6 Å on each side of the interface, and the same atoms of each slab alone, for up to three pairs of endings. The values are those of the pair with the highest work of separation less the cost of its two cuts, which is the potential's less what the bare slabs gain in DFT. Band edges are those of the unstrained bulk crystals in HSE06, plus any spin–orbit shift from r²SCAN in VASP, lined up by the atoms' potentials in each slab's middle, and followed to the interface along any field there.", "check_against_measurements": {"summary": "The barriers were compared with published measurements on 249 pairs, whatever face was measured and with a pair's two barriers related by its measured gap, and were 0.45 eV off for electrons and 0.53 for holes (root mean square), with the largest misses on wide gaps. Their differences between two substrates under one metal beat predicting none, though for electrons only narrowly without the gaps of over 5 eV, but those between two metals on one substrate didn't: they were 0.44 eV off against 0.38, though 70% of those measured at 0.2 eV or more had the right sign. The works were compared with those of 62 pairs, mostly from liquid drops on ceramics or glass and then raised by 28% (the median by which the solid metals' calculated surface energies exceed their liquids' measured surface tensions), and were 0.76 J/m² too high on average, most of all on nitrides, SiC and diamond, and their differences were worse than predicting none (1.04 against 0.54 J/m²). The dipole is unchecked. Where two metals' barriers were calculated to differ by 0.65 eV or more, the measured difference was typically a third of that, so a ranking of metals is the calculation's, and may not hold in real contacts. The 25 electron barriers that were calculated at 0.6 eV or less, with 1.5 eV or more for holes, were 0.5 eV too low on average. About a fifth of the library was added after this comparison: most of its magnets, ordered alloys and semimetals, every crystal of over 24 atoms, and those with Pr, Nd or a noble gas. Eleven electron barriers with those metals, seven of them Cr's, were then 0.77 eV off, or 0.43 without Cr on BN, which was 2.2 eV too low. Three more were stopped unfinished.", "properties": {"electron barrier": {"bar": "missed, with an error in a change of substrate of 0.63 eV, against a bar of 0.40 and 1.31 for predicting no change", "least_change_taken_as_resolved": "0.65 eV"}, "hole barrier": {"bar": "missed, with an error in a change of substrate of 0.80 eV, against a bar of 0.40 and 1.71 for predicting no change", "least_change_taken_as_resolved": "0.8 eV"}}, "failed": {"a barrier's change between two metals on one substrate": "an error of 0.44 eV, against a bar of 0.40 and 0.38 for predicting no change", "work of separation": "an error in a change of 1.04 J/m², against a bar of 0.45 and 0.54 for predicting no change"}}, "known_limit": "Against measurements of liquid metals on crystals with a gap, this method's works of separation did worse than predicting no change. They are those of ideal, clean faces, and can be many times the measured ones, above all on diamond, SiC and nitrides.", "warnings": ["r²SCAN often makes a magnetic metal's moments too large, as it may CrSb's.", "Nothing tests how far the two crystals would react in time, or whether this interface could be grown. Other faces, endings or oxygen contents can give very different values."], "caution": "Some of these results are doubtful; see the notes after them.", "substrate": {"formula": "Ba3MgNb2O9", "space_group": "P-3m1", "lattice_lengths_A": [5.762, 5.762, 7.072], "face": "(11-20)", "cells_in_the_ending": 1, "outer_planes_before_relaxing": "O₃, Ba₃MgNb₂O₃ at 1.4 Å, O₆ at 2.9 Å (the cut goes through a plane of O₆, and leaves it partly filled, with O₃)", "on_the_relaxed_bare_face": "each element's outermost atom lies at a depth of 0.0 Å for O, 1.1 Å for Ba, 1.2 Å for Nb and 1.7 Å for Mg", "hse06_gap_eV": 4.26, "r2scan_rvv10_gap_without_spin_orbit_coupling_eV": 3.29, "spin_orbit_coupling_included": true, "bare_ionisation_energy_eV": 7.1, "bare_electron_affinity_eV": 2.84}, "film": {"formula": "CrSb", "space_group": "P6_3/mmc", "lattice_lengths_A": [4.161, 4.161, 5.501], "face": "(10-10)", "cells_in_the_ending": 1, "outer_planes_before_relaxing": "Sb, Cr₂ at 1.2 Å, Sb at 2.4 Å", "on_the_relaxed_bare_face": "each element's outermost atom lies at a depth of 0.0 Å for Sb and 1.2 Å for Cr", "space_group_note": "The group is that without the spins. The cell was relaxed in a magnetic order of lower symmetry.", "note": "The lattice lengths are the unstrained crystal's, and the bare levels the strained film's.", "bare_work_function_eV": 5.02}, "fit": "3 cells of CrSb(10-10) on 1 of Ba₃MgNb₂O₉(11-20), with [1-21-3] along [0001], in 70.6 Å² and 153 atoms; the film is strained by +4.9% and −2.0% in the plane and −1.6% along its normal", "values": {"electron_barrier_eV": 0.22, "hole_barrier_eV": 4.04, "work_of_separation_J_per_m2": 1.03, "shortest_distance_across_A": 1.86, "interface_dipole_eV": 1.96}, "standard_errors": {"electron_barrier_eV": 0.2, "hole_barrier_eV": 0.2, "interface_dipole_eV": 0.2}, "definitions": {"electron_barrier_eV": "The substrate's conduction edge less the Fermi level.", "hole_barrier_eV": "The Fermi level less the substrate's valence edge.", "work_of_separation_J_per_m2": "The energy to part the interface into two relaxed slabs, with the film still strained.", "shortest_distance_across_A": "The shortest distance between an atom of the substrate and one of the film.", "interface_dipole_eV": "How far joining raises the film's levels against the substrate's, from where a common vacuum level puts them.", "standard_errors": "Rough allowances for tied endings, a field in a slab, charge in r²SCAN's bands or a semimetal's gap on the k-mesh. They aren't statistical, and leave out the method's own error."}, "search": ["the learned potential PET-MAD, with D3's dispersion, relaxed 32 placings, and has a work of separation of 1.07 J/m² for this one", "Ba₃MgNb₂O₉ ends, before relaxing and in one cell of its face, in O₃, Ba₃MgNb₂O₃ at 1.4 Å, O₆ at 2.9 Å (the cut goes through a plane of O₆, and leaves it partly filled, with O₃)", "CrSb ends, before relaxing and in one cell of its face, in Sb, Cr₂ at 1.2 Å, Sb at 2.4 Å", "the potential has no spin, and was given V in place of Cr", "in the search, magnetic CrSb kept its bulk's structure throughout"], "other_endings": [], "bonding": "shortest distance across 1.86 Å (Cr–O, the film's atom first); contacts within 1.17 times their covalent radii and 0.7 Å of both atoms' shortest: Cr–O 5.7 per nm² at 1.86–2.05 Å, Sb–Mg 1.4 per nm² at 2.77 Å, Sb–Ba 2.8 per nm² at 3.18–3.20 Å, Sb–Nb 2.8 per nm² at 3.28–3.35 Å", "magnetism": ["bulk CrSb is antiferromagnetic, with 3.4 µB on Cr, which came lowest from 6 collinear starts in VASP's r²SCAN before it was relaxed, by 107 meV for each magnetic atom; longer and non-collinear orders weren't tried, and the real crystal's may differ", "in our DFT code's spheres, which differ from VASP's, its magnetic atoms nearest the interface have 2.3 to 3.5 µB on Cr, against 3.4 µB on Cr at the bare face; inside the slab they have 3.2 µB on Cr", "CrSb's cells are counted as magnetic ones, and its slab's moments needn't cancel", "with spins started as in the bulk, the joined cell has 0.0 µB, and its parts 0.0"], "moments_of_the_structures_atoms_bohr_magnetons": [-0.0, -0.0, -0.0, -0.0, -0.0, -0.0, -0.0, -0.0, -0.0, 0.0, 0.0, -0.0, 0.0, -0.0, 0.0, 0.0, 0.0, -0.0, 0.0, 0.0, -0.0, 0.0, -0.0, -0.0, 0.0, -0.0, 0.0, -0.0, -0.0, 0.0, 0.0, -0.0, 0.0, -0.0, -0.0, 0.0, 0.0, -0.0, 0.0, 0.0, 0.0, 0.0, 0.0, -0.0, 0.0, -0.0, -0.0, -0.0, -0.0, -0.0, -0.0, -0.0, 0.0, -0.0, 0.0, -0.0, 0.0, -0.0, 0.0, -0.0, 0.0, -0.0, -0.0, -0.0, -0.0, 0.0, -0.0, -0.0, 0.0, 0.0, 0.0, 0.0, -0.0, 0.0, 0.0, -0.0, -0.0, 0.0, 0.0, -0.0, 0.0, -0.0, 0.0, -0.0, 0.0, 0.0, -0.0, 0.0, -0.0, -0.0, 0.0, 0.0, -0.0, 0.0, -0.0, 0.0, 0.0, 0.0, -0.01, 0.0, 0.0, -0.0, -0.0, 0.0, 0.0, 0.0, 3.46, -3.46, -0.0, 0.0, 3.23, -3.24, 0.0, 0.0, 3.23, -3.22, 0.0, 0.0, 2.7, -3.53, -0.01, -0.0, 3.46, -3.46, -0.0, -0.0, 3.24, -3.24, -0.01, -0.0, 3.2, -3.2, -0.01, 0.02, 3.51, -2.72, 0.0, 0.0, 3.46, -3.46, 0.0, 0.0, 3.24, -3.23, -0.0, -0.0, 3.21, -3.2, 0.01, -0.02, 2.3, -2.29, -0.0], "structure": {"cell_A": [[7.072, 0.0, 0.0], [0.0, 9.98, 0.0], [0.0, 0.0, 48.0]], "symbols": "O O O Ba Ba Ba Mg Nb Nb O O O O O O O O O Ba Ba Ba Mg Nb Nb O O O O O O O O O Ba Ba Ba Mg Nb Nb O O O O O O O O O Ba Ba Ba Mg Nb Nb O O O O O O O O O Ba Ba Ba Mg Nb Nb O O O O O O O O O Ba Ba Ba Mg Nb Nb O O O O O O O O O Ba Ba Ba Mg Nb Nb O O O O O O Sb Cr Cr Sb Sb Cr Cr Sb Sb Cr Cr Sb Sb Cr Cr Sb Sb Cr Cr Sb Sb Cr Cr Sb Sb Cr Cr Sb Sb Cr Cr Sb Sb Cr Cr Sb Sb Cr Cr Sb Sb Cr Cr Sb Sb Cr Cr Sb", "substrate_atoms": 105, "positions_from_the_learned_potential_A": [[0.17, 2.38, 7.21], [2.36, 5.95, 7.0], [4.81, 4.14, 6.92], [0.02, 0.08, 8.41], [4.77, 6.4, 8.26], [2.38, 3.41, 7.93], [3.49, 9.96, 8.58], [1.4, 6.6, 8.39], [5.79, 3.18, 8.1], [0.07, 5.15, 8.33], [2.2, 8.44, 8.21], [4.67, 1.57, 8.2], [4.8, 4.1, 9.66], [2.43, 5.94, 9.77], [7.03, 7.56, 9.63], [7.0, 2.43, 9.88], [2.25, 0.91, 9.72], [4.77, 9.07, 9.72], [7.04, 4.96, 11.13], [4.7, 1.73, 11.17], [2.36, 8.35, 11.26], [3.59, 4.96, 11.16], [1.24, 1.74, 11.16], [5.83, 8.31, 11.18], [0.0, 9.94, 11.18], [2.3, 3.31, 11.18], [4.8, 6.69, 11.19], [4.76, 9.13, 12.58], [2.31, 0.85, 12.58], [0.0, 2.49, 12.62], [0.0, 7.48, 12.62], [2.31, 5.84, 12.66], [4.76, 4.14, 12.66], [0.0, 9.98, 14.06], [4.72, 6.65, 14.06], [2.36, 3.33, 14.06], [3.54, 9.98, 14.06], [1.27, 6.65, 14.06], [5.8, 3.33, 14.06], [0.0, 4.99, 14.06], [2.31, 8.27, 14.06], [4.76, 1.71, 14.06], [4.76, 4.14, 15.46], [2.31, 5.84, 15.46], [0.0, 7.48, 15.5], [0.0, 2.49, 15.5], [2.31, 0.85, 15.54], [4.76, 9.13, 15.54], [0.0, 4.99, 16.94], [4.72, 1.66, 16.94], [2.36, 8.32, 16.94], [3.54, 4.99, 16.94], [1.27, 1.66, 16.94], [5.8, 8.32, 16.94], [0.0, 9.98, 16.94], [2.31, 3.28, 16.94], [4.76, 6.7, 16.94], [4.76, 9.13, 18.34], [2.31, 0.85, 18.34], [0.0, 2.49, 18.38], [0.0, 7.48, 18.38], [2.31, 5.84, 18.42], [4.76, 4.14, 18.42], [0.0, 9.98, 19.82], [4.72, 6.65, 19.82], [2.36, 3.33, 19.82], [3.54, 9.98, 19.82], [1.27, 6.65, 19.82], [5.8, 3.33, 19.82], [0.0, 4.99, 19.82], [2.31, 8.27, 19.82], [4.76, 1.71, 19.82], [4.76, 4.14, 21.22], [2.31, 5.84, 21.22], [0.0, 7.48, 21.26], [0.0, 2.49, 21.26], [2.31, 0.85, 21.3], [4.76, 9.13, 21.3], [0.0, 4.99, 22.72], [4.73, 1.67, 22.66], [2.34, 8.32, 22.65], [3.54, 4.98, 22.63], [1.23, 1.67, 22.67], [5.84, 8.32, 22.66], [7.07, 0.0, 22.7], [2.33, 3.28, 22.67], [4.75, 6.69, 22.66], [4.78, 9.1, 24.11], [2.31, 0.87, 24.1], [0.11, 2.5, 24.24], [6.99, 7.5, 24.22], [2.29, 5.77, 24.31], [4.78, 4.18, 24.29], [7.07, 9.97, 25.61], [4.52, 6.68, 25.31], [2.57, 3.23, 25.35], [3.53, 9.95, 25.35], [1.18, 6.64, 25.64], [5.89, 3.35, 25.67], [7.04, 5.03, 25.54], [2.22, 8.29, 25.41], [4.89, 1.7, 25.43], [5.1, 3.67, 27.38], [1.89, 6.41, 27.4], [7.04, 0.12, 28.09], [2.32, 6.76, 41.08], [2.32, 4.27, 39.89], [4.68, 5.93, 39.89], [7.04, 5.1, 38.71], [3.5, 5.1, 37.53], [3.5, 2.6, 36.35], [5.86, 4.27, 36.35], [5.86, 6.76, 35.17], [2.32, 6.76, 33.98], [2.32, 4.27, 32.8], [4.68, 5.93, 32.8], [7.04, 5.1, 31.62], [3.5, 5.1, 30.44], [1.14, 5.93, 29.25], [3.5, 7.59, 29.25], [5.86, 6.76, 28.07], [4.68, 3.43, 41.08], [4.68, 0.94, 39.89], [7.04, 2.6, 39.89], [2.32, 1.77, 38.71], [5.86, 1.77, 37.53], [5.86, 9.26, 36.35], [1.14, 0.94, 36.35], [1.14, 3.43, 35.17], [4.68, 3.43, 33.98], [4.68, 0.94, 32.8], [7.04, 2.6, 32.8], [2.32, 1.77, 31.62], [5.86, 1.77, 30.44], [3.5, 2.6, 29.25], [5.86, 4.27, 29.25], [1.14, 3.43, 28.07], [7.04, 0.11, 41.08], [7.04, 7.59, 39.89], [2.32, 9.26, 39.89], [4.68, 8.42, 38.71], [1.14, 8.42, 37.53], [1.14, 5.93, 36.35], [3.5, 7.59, 36.35], [3.5, 0.11, 35.17], [7.04, 0.11, 33.98], [7.04, 7.59, 32.8], [2.32, 9.26, 32.8], [4.68, 8.42, 31.62], [1.14, 8.42, 30.44], [5.86, 9.26, 29.25], [1.14, 0.94, 29.25], [3.5, 0.11, 28.07]], "relaxed_positions_A": [[0.17, 2.38, 7.21], [2.36, 5.95, 7.0], [4.81, 4.14, 6.92], [0.02, 0.08, 8.41], [4.77, 6.4, 8.26], [2.38, 3.41, 7.93], [3.49, 9.96, 8.58], [1.4, 6.6, 8.39], [5.79, 3.18, 8.1], [0.07, 5.15, 8.33], [2.2, 8.44, 8.21], [4.67, 1.57, 8.2], [4.8, 4.1, 9.66], [2.43, 5.94, 9.77], [7.03, 7.56, 9.63], [7.0, 2.43, 9.88], [2.25, 0.91, 9.72], [4.77, 9.07, 9.72], [7.04, 4.96, 11.13], [4.7, 1.73, 11.17], [2.36, 8.35, 11.26], [3.59, 4.96, 11.16], [1.24, 1.74, 11.16], [5.83, 8.31, 11.18], [0.0, 9.94, 11.18], [2.3, 3.31, 11.18], [4.8, 6.69, 11.19], [4.76, 9.13, 12.58], [2.31, 0.85, 12.58], [0.0, 2.49, 12.62], [0.0, 7.48, 12.62], [2.31, 5.84, 12.66], [4.76, 4.14, 12.66], [0.0, 9.98, 14.06], [4.72, 6.65, 14.06], [2.36, 3.33, 14.06], [3.54, 9.98, 14.06], [1.27, 6.65, 14.06], [5.8, 3.33, 14.06], [0.0, 4.99, 14.06], [2.31, 8.27, 14.06], [4.76, 1.71, 14.06], [4.76, 4.14, 15.46], [2.31, 5.84, 15.46], [0.0, 7.48, 15.5], [0.0, 2.49, 15.5], [2.31, 0.85, 15.54], [4.76, 9.13, 15.54], [0.0, 4.99, 16.94], [4.72, 1.66, 16.94], [2.36, 8.32, 16.94], [3.54, 4.99, 16.94], [1.27, 1.66, 16.94], [5.8, 8.32, 16.94], [0.0, 9.98, 16.94], [2.31, 3.28, 16.94], [4.76, 6.7, 16.94], [4.76, 9.13, 18.34], [2.31, 0.85, 18.34], [0.0, 2.49, 18.38], [0.0, 7.48, 18.38], [2.31, 5.84, 18.42], [4.76, 4.14, 18.42], [0.0, 9.98, 19.82], [4.72, 6.65, 19.82], [2.36, 3.33, 19.82], [3.54, 9.98, 19.82], [1.27, 6.65, 19.82], [5.8, 3.33, 19.82], [0.0, 4.99, 19.82], [2.31, 8.27, 19.82], [4.76, 1.71, 19.82], [4.76, 4.14, 21.22], [2.31, 5.84, 21.22], [0.0, 7.48, 21.26], [0.0, 2.49, 21.26], [2.31, 0.85, 21.3], [4.76, 9.13, 21.3], [0.0, 4.99, 22.7], [4.73, 1.67, 22.69], [2.34, 8.31, 22.68], [3.54, 4.99, 22.65], [1.25, 1.68, 22.7], [5.82, 8.3, 22.7], [7.07, 0.0, 22.69], [2.33, 3.28, 22.66], [4.74, 6.7, 22.66], [4.76, 9.09, 24.13], [2.32, 0.89, 24.13], [0.09, 2.5, 24.17], [6.98, 7.48, 24.17], [2.29, 5.79, 24.21], [4.78, 4.17, 24.19], [7.08, 9.98, 25.65], [4.57, 6.6, 25.46], [2.5, 3.35, 25.48], [3.53, 9.97, 25.4], [1.23, 6.6, 25.59], [5.83, 3.37, 25.6], [7.06, 5.0, 25.44], [2.2, 8.26, 25.43], [4.88, 1.72, 25.45], [4.89, 4.05, 27.07], [2.12, 5.99, 27.11], [6.99, 0.05, 28.06], [2.29, 6.69, 41.09], [2.29, 4.19, 39.91], [4.65, 5.86, 39.91], [7.01, 5.03, 38.72], [3.47, 5.03, 37.54], [3.47, 2.53, 36.36], [5.83, 4.19, 36.36], [5.83, 6.69, 35.18], [2.29, 6.69, 33.99], [2.28, 4.19, 32.78], [4.67, 5.86, 32.78], [7.01, 5.02, 31.47], [3.48, 5.03, 30.44], [1.31, 5.71, 28.97], [3.61, 7.53, 29.28], [6.19, 6.98, 28.17], [4.65, 3.36, 41.09], [4.65, 0.87, 39.91], [7.01, 2.53, 39.91], [2.29, 1.7, 38.72], [5.83, 1.7, 37.54], [5.83, 9.18, 36.36], [1.11, 0.87, 36.36], [1.11, 3.36, 35.18], [4.65, 3.36, 33.99], [4.64, 0.9, 32.84], [6.99, 2.56, 32.82], [2.24, 1.65, 31.7], [5.77, 1.86, 30.46], [3.33, 2.51, 29.3], [5.65, 4.34, 28.95], [0.79, 3.09, 28.17], [7.01, 0.04, 41.09], [7.01, 7.52, 39.91], [2.29, 9.18, 39.91], [4.65, 8.35, 38.72], [1.11, 8.35, 37.54], [1.11, 5.86, 36.36], [3.47, 7.52, 36.36], [3.47, 0.04, 35.18], [7.01, 0.04, 33.99], [7.03, 7.49, 32.81], [2.31, 9.15, 32.84], [4.69, 8.39, 31.69], [1.17, 8.2, 30.45], [5.87, 9.33, 29.37], [1.06, 0.73, 29.37], [3.46, 0.04, 28.17]], "largest_force_eV_per_A": 0.035}, "notes_on_the_results": {"warnings": ["Ba₃MgNb₂O₉'s bare levels, and so the dipole, are those of its partly filled plane, and may be far from a real surface's. So may the line-up, where the crystals hardly bond.", "The Fermi level has reached r²SCAN's own conduction band, whose carriers hold it back, so the barriers are less sure. The edges are read just behind the relaxed atoms.", "The joined cell has rearranged, moving an atom of O in Ba₃MgNb₂O₉ by 2.7 Å, and another search could end elsewhere.", "The crystals have begun to react or mix, and the values include that. These atoms have lost at least half of their shortest bonds to their own crystal, and are bonded to the other: 1 O of Ba₃MgNb₂O₉ (from Nb to Cr)."]}, "run_times": ["structure search with the learned potential PET-MAD and D3 (153 atoms): 400 s on 16 vCPUs (AMD EPYC).", "r²SCAN+rVV10 potentials and edges of a bulk crystal in our DFT code (15 atoms): 8 s on 16 vCPUs (AMD EPYC).", "HSE06 band edges of a bulk crystal in our DFT code (15 atoms): 10 s on 16 vCPUs (AMD EPYC).", "r²SCAN+rVV10 relaxation of a slab in our DFT code, 3 runs (48 to 153 atoms): 75 to 4,007 s each on 16 vCPUs (AMD EPYC, Intel Xeon).", "r²SCAN+rVV10 single point of a slab in our DFT code (153 atoms): 708 s on 60 vCPUs (AMD EPYC).", "r²SCAN+rVV10 single point of a slab in our DFT code, 2 runs (48 to 105 atoms): 152 to 211 s each on 16 vCPUs (AMD EPYC, Intel Xeon)."]}